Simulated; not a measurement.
{"formula": "Rb3LiSi4", "space_group": "Pnma", "property": "effective masses", "method": {"name": "r²SCAN without spin–orbit coupling or phonons, as the bare bands' conductivity masses, averaged over each edge's carriers at 300 K", "program": "The DFT code and BoltzTraP2 26.3.1", "known_error": "In our tests against HSE06 with spin–orbit coupling, r²SCAN's mean masses were 8% off for the electrons of 12 semiconductors and 13% off for the holes of nine, which were mostly too light."}, "notes": ["A carrier's mass is the harmonic mean over directions.", "The distance to the next band is the least at one k-point, among the states within 0.1 eV of the edge.", "The remaining notes are on the crystal's structure and ground state.", "The gap in r²SCAN is typically 20 to 30% too narrow, by our tests."], "values": {"electron_mass_mₑ": 0.54, "electron_masses_by_direction_mₑ": {"along c": 0.38, "along a": 0.5, "along b": 1.0}, "electron_density_of_states_mass_mₑ": 0.66, "effective_density_of_conduction_states_at_300_K_per_cm3": 1.3e+19, "conduction_bottom_at": "Γ", "distance_to_the_next_conduction_band_eV": 0.0, "hole_mass_mₑ": 1.6, "hole_masses_by_direction_mₑ": {"along b": 0.73, "along c": 2.4, "along a": 9.1}, "hole_density_of_states_mass_mₑ": 3.0, "effective_density_of_valence_states_at_300_K_per_cm3": 1.3e+20, "valence_top_at": "Γ", "distance_to_the_next_valence_band_eV": 0.0}, "structure": {"cell": {"a": 7.875, "b": 9.907, "c": 12.775}, "sites": [["Rb", "4c", 0.1486, 0.25, 0.4006], ["Rb", "8d", 0.1508, 0.0543, 0.6941], ["Li", "4a", 0, 0, 0], ["Si", "4c", 0.0108, 0.25, 0.9205], ["Si", "4c", 0.1339, 0.25, 0.0954], ["Si", "8d", 0.2259, 0.6308, 0.4533]], "relaxed_in": "r²SCAN", "starting_structure": "a guess, made by putting other elements into another crystal's structure, and relaxing or resizing it with learned potentials"}, "ground_state": {"method": "r²SCAN", "program": "dft", "energy_above_hull_meV_per_atom": 0, "magnetic_order": "none"}, "run_times": {"this_property": ["r²SCAN single point with band energies, 6 runs (32 atoms, 12 k-points): from 19 s (bands at 20 k-points) to 89 s (bands at 320 k-points) on 16 vCPUs, summing to 6.1 min.", "r²SCAN single point with band energies (32 atoms, 12 k-points, bands at 1 k-point): 35 s on 4 vCPUs (Intel Xeon).", "BoltzTraP2, band interpolation and Boltzmann transport (32 atoms, 12 bands, 534 irreducible k-points): 13 s on 4 vCPUs (AMD EPYC).", "Together these used 1.7 vCPU-hours."]}}